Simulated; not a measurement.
{"formula": "MgHg(SO4)2", "space_group": "C2/m", "property": "Bader charges", "method": {"name": "r²SCAN, with Bader's analysis of the density", "program": "our DFT code", "known_error": "In our tests on over 100 crystals, our DFT code's and VASP's mean charges of an element differed by 0.01 e in the median, and by about 0.3 e at most, in perchlorates, where our DFT code's match a calculation with all the electrons."}, "notes": ["Sites are numbered by element in the order of the structure's list, and are given only where an element's atoms differ by 0.05 e or more.", "A Bader charge is not an oxidation state: in a salt it's usually smaller, and in an alloy it also counts how the atoms share the space.", "Our own script averages the atoms' charges, and gives any maximum of the density on a bond between two like atoms of a non-metal or metalloid to those atoms.", "The values leave out spin–orbit coupling.", "The remaining notes are on the crystal's structure and ground state.", "The gap in r²SCAN is typically 20 to 30% too narrow, by our tests."], "values": {"mean_charges_e": {"Mg": 1.8, "Hg": 1.27, "S": 4.11, "O": -1.41}, "charges_of_unlike_sites_e": {"O1": -1.46, "O2": -1.3, "O3": -1.44}, "mean_basin_volumes_Å3": {"Mg": 4.7, "Hg": 20.1, "S": 3.5, "O": 15.2}}, "structure": {"cell": {"a": 8.257, "b": 5.309, "c": 7.177, "beta": 96.14}, "sites": [["Mg", "2a", 0, 0, 0], ["Hg", "2c", 0, 0, 0.5], ["S", "4i", 0.3379, 0, 0.7768], ["O", "4i", 0.2247, 0, 0.918], ["O", "4i", 0.252, 0, 0.5808], ["O", "8j", 0.0583, 0.2723, 0.2071]], "relaxed_in": "r²SCAN", "starting_structure": "a guess, made by putting other elements into another crystal's structure, and relaxing or resizing it with learned potentials"}, "ground_state": {"method": "r²SCAN", "program": "our DFT code", "energy_above_hull_meV_per_atom": 0, "magnetic_order": "none"}, "run_times": {"this_property": ["Our DFT code, r²SCAN single point with Bader charges (12 atoms, 288 k-points): 39 s on 4 vCPUs (Intel Xeon)."]}}